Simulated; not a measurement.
{"property": "segregation of a dopant, solute or vacancy to a planar fault", "host": "AlN", "host_structure": "zinc-blende", "fault": "intrinsic stacking fault on (1 1 1)", "guest": "Si on a site of N, at a charge of −1", "series": ["Guests on sites of N at the intrinsic stacking fault on (1 1 1) in zinc-blende AlN"], "definition": "A segregation energy is that of the cell with the guest at a site, less that with it at the reference, 12.9 Å from the fault's middle. A negative one means that the fault binds the guest. The cell has a uniform background of opposite charge, and no free carriers. The record is for this charge alone, which needn't be the stable one. The fault is polar: in r²SCAN an electron's potential energy steps by +0.516 eV across it, as the height rises towards the cation face. So a negative guest lies 0.516 eV higher anywhere above the fault, until free carriers screen the step. Its energies are shifted to count from the crystal on the other side, with the repeated cell's own field taken out. Every method takes r²SCAN's step, so they agree more than they otherwise would. ", "method": "r²SCAN in VASP 6.6.1, with plane waves and PAW, in a fixed periodic cell of 264 sites, in which the faults lie 28 Å apart and the guest 10.7 Å from its images. The learned potential PET-MAD, which knows no charge, relaxed 24 starts, with the guest or its neighbours pushed off each site. r²SCAN relaxed every atom, from each ideal site and from a form off it, shaken and without symmetry. It took the PAW files N, Al and Si, and our own optimiser moved the atoms. Any Bader charges are critic2's, on VASP's grid, and any moments are within the PAW spheres. The plane waves had a cutoff of 500 eV, with Gaussian smearing of 0.01 eV, and energies are taken to zero width. The k-mesh was 2×2×1, shifted off Γ. Each final structure was run with and without spin, unless it had closed shells and a gap of over 0.4 eV, and the lower state kept. HSE06 and PBEsol repeated the main sites as single points on r²SCAN's structures, at 500 and 500 eV. The structures were scaled by 1.002 for PBEsol, which brings the pure host to that functional's own volume. HSE06 began from r²SCAN's spin, at the one k-point (¼, ¼, ¼) and with a coarser grid for the orbitals, and its energies add r²SCAN's change from those to its own mesh and grid. There is no spin–orbit coupling, and no vibration or temperature. Neighbours are listed out to 2.31 Å, or to 1.22 times the nearest one's distance if that is more. The clean fault's and the perfect crystal's values are from smaller cells, with their own meshes and cutoffs. VASP's warning BRMIX is harmless where it comes from starting a charged cell with neutral atoms' densities.", "known_errors": "No segregation energy has been checked against a measurement. Wider or longer cells moved ten guests' energies by 0.003 eV (3%) on average, and at most by 0.019. A search with about three times the starts, and harder shakes, changed one of 32 cases drawn at random by over 0.01 eV: an interstitial H, by 0.08. None of those guests had a lone pair. Any checks and tests that are quoted were made in another program, our DFT code, on like cells. On 33 cases in semiconductors, the two programs' segregation energies differed on average by 0.005 eV (2%) in r²SCAN and 0.004 (2%) in HSE06, and at most by 0.04 of 1.5 eV.", "segregation_energy_on_the_site_nearest_the_fault's_middle_eV": {"r2SCAN": 0.53, "HSE06": 0.543, "PBEsol": 0.514}, "agreement": "The methods agree on the sign. They span 0.029, or 5% of their mean size.", "lowest_site_near_the_fault": {"height_ang": -2.82, "segregation_energy_eV": {"r2SCAN": 0.086, "HSE06": 0.096, "PBEsol": 0.098}}, "sites": [{"height_ang": -0.31, "segregation_energy_eV": {"r2SCAN": 0.53, "HSE06": 0.543, "PBEsol": 0.514}, "r2SCAN": {"without_the_guest": {"stacking": "hexagonal", "neighbours_ang": "4 Al at 1.886"}, "neighbours_ang": "3 Al at 2.186, 1 Al at 2.200", "move_off_the_site_ang": 0.01, "bader_charge_e": -2.7, "gap_on_a_mesh_that_misses_the_band_edges_eV": 1.64}}, {"height_ang": 2.19, "segregation_energy_eV": {"r2SCAN": 0.654, "HSE06": 0.65, "PBEsol": 0.624}, "r2SCAN": {"without_the_guest": {"stacking": "hexagonal", "neighbours_ang": "4 Al at 1.887"}, "neighbours_ang": "3 Al at 2.186, 1 Al at 2.214", "move_off_the_site_ang": 0.01, "bader_charge_e": -2.6, "gap_on_a_mesh_that_misses_the_band_edges_eV": 1.44}}, {"height_ang": -2.82, "segregation_energy_eV": {"r2SCAN": 0.086, "HSE06": 0.096, "PBEsol": 0.098}, "r2SCAN": {"without_the_guest": {"stacking": "cubic", "neighbours_ang": "4 Al at 1.891"}, "neighbours_ang": "4 Al at 2.191", "move_off_the_site_ang": 0.0, "bader_charge_e": -2.7, "gap_on_a_mesh_that_misses_the_band_edges_eV": 1.86}}, {"height_ang": 4.71, "segregation_energy_eV": {"r2SCAN": 0.485}, "r2SCAN": {"without_the_guest": {"stacking": "cubic", "neighbours_ang": "3 Al at 1.890, 1 Al at 1.895"}, "neighbours_ang": "3 Al at 2.190, 1 Al at 2.206", "move_off_the_site_ang": 0.02, "bader_charge_e": -2.6, "gap_on_a_mesh_that_misses_the_band_edges_eV": 1.42}}, {"height_ang": 12.27, "segregation_energy_eV": {"r2SCAN": 0.523}, "r2SCAN": {"without_the_guest": {"stacking": "cubic", "neighbours_ang": "4 Al at 1.891"}, "neighbours_ang": "3 Al at 2.187, 1 Al at 2.198", "move_off_the_site_ang": 0.0, "bader_charge_e": -2.6, "gap_on_a_mesh_that_misses_the_band_edges_eV": 1.7}}, {"height_ang": -12.9, "role": "the reference", "stands_at_eV": 0.0, "r2SCAN": {"without_the_guest": {"stacking": "cubic", "neighbours_ang": "4 Al at 1.891"}, "neighbours_ang": "3 Al at 2.188, 1 Al at 2.198", "move_off_the_site_ang": 0.0, "bader_charge_e": -2.6, "gap_on_a_mesh_that_misses_the_band_edges_eV": 1.8}}], "clean_fault_r2SCAN": {"energy_mJ_per_m2": -166, "expansion_along_the_normal_ang": -0.045, "volume_for_each_site_ang3": 10.4}, "perfect_crystal_r2SCAN": {"space_group": "F-43m (216)", "unstrained_cell_to_which_the_indices_refer": {"a_ang": 4.368, "b_ang": 4.368, "c_ang": 4.368, "alpha": 90.0, "beta": 90.0, "gamma": 90.0}, "bulk_modulus_at_fixed_shape_and_sites_GPa": 212, "unstrained_gap_on_its_own_denser_mesh_eV": 3.94}, "structures_r2SCAN": {"about": "The atoms are those nearest the guest, in Å from it, with z along the fault's normal.", "cell_ang": [[9.265, -5.349, 0.0], [0.0, 10.698, 0.0], [0.0, 0.0, 27.693]], "at_a_height_of_-0.31_ang": ["Si 0.000 0.000 0.000", "Al 1.787 1.032 0.723", "Al 0.000 -2.063 0.723", "Al -1.787 1.032 0.723", "Al -0.001 0.000 -2.200", "Al 0.000 0.000 2.980", "N 1.628 2.762 -0.007", "N 3.206 0.029 -0.007", "N -1.578 -2.791 -0.007", "N 1.578 -2.791 -0.007", "N -3.206 0.029 -0.007", "N -1.628 2.762 -0.007", "N 1.628 0.940 2.600", "N 0.000 -1.880 2.600", "N -1.628 0.940 2.600", "N 1.599 0.923 -2.662", "N 0.000 -1.847 -2.662", "N -1.600 0.924 -2.662"], "at_the_reference": ["Si 0.000 0.000 0.000", "Al -1.785 -1.030 0.733", "Al 1.785 -1.031 0.733", "Al -0.001 2.061 0.733", "Al -0.001 0.000 -2.198", "N 1.589 2.786 0.003", "N 3.208 -0.016 0.003", "N 1.617 -2.771 0.003", "N -1.619 -2.770 0.003", "N -3.209 -0.016 0.003", "N -1.591 2.786 0.003", "N 1.602 0.925 -2.645", "N -0.001 -1.850 -2.645", "N -1.603 0.925 -2.645", "N -1.618 -0.934 2.637", "N 1.617 -0.934 2.638", "N 0.000 1.868 2.637"]}, "run_times": ["r²SCAN relaxation of the perfect crystal, in VASP (2 atoms): 113 s on 16 vCPUs (Intel Xeon).", "r²SCAN relaxation of a fault, with single points of it and of the perfect crystal, in VASP, 2 runs (22 to 40 atoms): 637 to 1,898 s each on 32 vCPUs (AMD EPYC, Intel Xeon).", "a search of a guest's sites and forms on the learned potential PET-MAD (264 atoms): 272 s on 16 vCPUs (Intel Xeon).", "r²SCAN runs of the wide cell without a guest, in VASP, 2 runs (264 atoms): 998 to 8,122 s each on 32 vCPUs (AMD EPYC).", "r²SCAN relaxation and single point of a guest at one site, in VASP, 12 runs (264 atoms): 3,520 to 10,589 s each on 32 vCPUs (AMD EPYC, Intel Xeon).", "HSE06 single points on r²SCAN's structures, in VASP, 4 runs (264 atoms): 2,991 to 4,460 s each on 32 vCPUs (AMD EPYC, Intel Xeon).", "PBEsol search for the perfect crystal's volume, in VASP (2 atoms): 26 s on 16 vCPUs (AMD EPYC).", "PBEsol single points on r²SCAN's structures, in VASP, 4 runs (264 atoms): 272 to 664 s each on 32 vCPUs (AMD EPYC, Intel Xeon)."]}